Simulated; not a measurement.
{"material": "Fm-3m PbTe(111) on P6₃/mmc MoTe₂(0001)", "family": "junctions of semiconductors and insulators", "design": {"substrate": "MoTe2", "film": "PbTe", "fit": 1}, "method": "One abrupt interface between two stoichiometric slabs in vacuum, at 0 K, with the film strained to the substrate. Indices are on the axes of each space group's standard setting. Each crystal was relaxed beforehand in r²SCAN+rVV10 in VASP. The learned potential PET-MAD ranked its faces and endings, and with D3 chose the arrangement, and but for magnetic metals and some other magnets set the film's thinning and inner displacements and each slab's far face, which DFT holds as they are. r²SCAN+rVV10 in our DFT code (PAW, 480 eV, dipole correction) relaxed up to 6 Å on each side of the interface, and the same atoms of each slab alone, for up to three pairs of endings. The values are those of the pair with the highest work of separation less the cost of its two cuts, which is the potential's less what the bare slabs gain in DFT. Band edges are those of the unstrained bulk crystals in HSE06, plus any spin–orbit shift, lined up by the atoms' potentials in each slab's middle, and followed to the interface along any field there. The spin–orbit shifts of PbTe are HSE06's own, on that build. They're how far the whole zone's edges move, against the mean potential, when the coupling is turned on. The spin–orbit shifts of MoTe₂ are from r²SCAN in VASP.", "check_against_measurements": {"summary": "The valence offsets were compared with published measurements on 103 pairs, whatever face was measured, and the conduction offsets on 40, many of them derived from measured gaps. They were 0.91 and 0.93 eV off (root mean square). Half of the valence offsets were within 0.38 eV, but 19 missed by over 1 eV, and the worst by 3.9 eV. Sorted afterwards, those with a face that is said to be made neutral by a partly filled plane, or with a warning of a field, did no better than predicting no change, and those with a gap of over 6 eV were about 1.2 eV off. The work and the dipole are unchecked. About a fifth of the library was added after this comparison: most of its magnets, ordered alloys and semimetals, every crystal of over 24 atoms, and those with Pr, Nd or a noble gas.", "properties": {"valence offset": {"bar": "missed, with a mean error in a change of 0.92 eV, against a bar of 0.35 and 1.76 for predicting no change", "least_change_taken_as_resolved": "0.95 eV"}, "conduction offset": {"bar": "missed, with a mean error in a change of 0.70 eV, against a bar of 0.35 and 1.42 for predicting no change", "least_change_taken_as_resolved": "0.95 eV"}}}, "known_limit": "Our DFT code often warns that a k-mesh, which is shifted off Γ, lacks the crystal's symmetry. For 107 bulk crystals with that warning, the HSE06 gaps were within 0.1 eV of VASP's. Its effect on the slabs is untested.", "warnings": ["Nothing tests how far the two crystals would react in time, or whether this interface could be grown. Other faces, endings or oxygen contents can give very different values."], "caution": "Some of these results are doubtful; see the notes after them.", "substrate": {"formula": "MoTe2", "space_group": "P6_3/mmc", "lattice_lengths_A": [3.546, 3.546, 14.239], "face": "(0001)", "cells_in_the_ending": 1, "outer_planes_before_relaxing": "Te, Mo at 1.8 Å", "on_the_relaxed_bare_face": "each element's outermost atom lies at a depth of 0.0 Å for Te and 1.8 Å for Mo", "hse06_gap_eV": 1.19, "r2scan_rvv10_gap_without_spin_orbit_coupling_eV": 0.9, "spin_orbit_coupling_included": true, "bare_ionisation_energy_eV": 5.14, "bare_electron_affinity_eV": 3.95}, "film": {"formula": "PbTe", "space_group": "Fm-3m", "lattice_lengths_A": [6.508, 6.508, 6.508], "face": "(111)", "cells_in_the_ending": 2, "outer_planes_before_relaxing": "Pb, Te₂ at 1.9 Å", "on_the_relaxed_bare_face": "each element's outermost atom lies at a depth of 0.0 Å for Pb and 1.4 Å for Te", "note": "The lattice lengths are the unstrained crystal's, and the bare levels the strained film's.", "hse06_gap_eV": 0.2, "r2scan_rvv10_gap_without_spin_orbit_coupling_eV": 1.03, "spin_orbit_coupling_included": true, "bare_ionisation_energy_eV": 4.35, "bare_electron_affinity_eV": 4.14}, "fit": "4 cells of PbTe(111) on 7 of MoTe₂(0001), with [1-10] along [5-4-10], in 76.2 Å² and 132 atoms; the film is strained by +1.9% and +1.9% in the plane and −2.5% along its normal", "values": {"valence_offset_eV": 0.76, "conduction_offset_eV": -0.23, "work_of_separation_J_per_m2": 0.29, "shortest_distance_across_A": 3.42, "interface_dipole_eV": -0.03, "alignment": "straddling (type I), with the lower conduction edge in PbTe and the higher valence edge in PbTe"}, "standard_errors": {}, "definitions": {"valence_offset_eV": "The film's valence edge less the substrate's.", "conduction_offset_eV": "The film's conduction edge less the substrate's.", "work_of_separation_J_per_m2": "The energy to part the interface into two relaxed slabs, with the film still strained.", "shortest_distance_across_A": "The shortest distance between an atom of the substrate and one of the film.", "interface_dipole_eV": "How far joining raises the film's levels against the substrate's, from where a common vacuum level puts them."}, "search": ["the learned potential PET-MAD, with D3's dispersion, relaxed 32 placings, and has a work of separation of 0.35 J/m² for this one", "MoTe₂ ends, before relaxing and in one cell of its face, in Te, Mo at 1.8 Å", "PbTe(111) is made neutral by a partly filled outer plane, and ends, before relaxing and in 2 cells of its face, in Pb, Te₂ at 1.9 Å"], "other_endings": [], "bonding": "shortest distance across 3.42 Å (Pb–Te, the film's atom first); contacts within 1.17 times their covalent radii and 0.7 Å of both atoms' shortest: none", "structure": {"cell_A": [[-1.773, 9.212, 0.0], [-7.092, -6.142, 0.0], [0.0, 0.0, 64.0]], "symbols": "Te Mo Te Te Mo Te Te Mo Te Te Mo Te Te Mo Te Te Mo Te Te Mo Te Te Mo Te Te Mo Te Te Mo Te Te Mo Te Te Mo Te Te Mo Te Te Mo Te Te Mo Te Te Mo Te Te Mo Te Te Mo Te Te Mo Te Te Mo Te Te Mo Te Te Mo Te Te Mo Te Te Mo Te Te Mo Te Te Mo Te Te Mo Te Te Mo Te Pb Te Te Pb Pb Te Te Pb Pb Te Te Pb Pb Te Te Pb Pb Te Te Pb Pb Te Te Pb Pb Te Te Pb Pb Te Te Pb Pb Te Te Pb Pb Te Te Pb Pb Te Te Pb Pb Te Te Pb", "substrate_atoms": 84, "positions_from_the_learned_potential_A": [[-3.55, -2.05, 7.44], [-5.33, -1.02, 9.23], [-3.55, -2.05, 11.02], [-5.32, -1.02, 14.5], [-3.55, -2.05, 16.29], [-5.32, -1.02, 18.09], [-3.55, -2.05, 21.62], [-5.32, -1.02, 23.41], [-3.55, -2.05, 25.21], [-5.3, -1.02, 28.7], [-3.53, -2.05, 30.49], [-5.3, -1.02, 32.29], [-5.32, 1.02, 7.44], [-7.1, 2.05, 9.23], [-5.32, 1.02, 11.02], [-7.09, 2.05, 14.5], [-5.32, 1.02, 16.29], [-7.09, 2.05, 18.09], [-5.32, 1.02, 21.62], [-7.09, 2.05, 23.41], [-5.32, 1.02, 25.21], [-7.07, 2.05, 28.7], [-5.3, 1.03, 30.5], [-7.07, 2.05, 32.29], [-1.78, 1.02, 7.44], [-3.55, 2.05, 9.23], [-1.78, 1.02, 11.02], [-3.55, 2.05, 14.5], [-1.77, 1.02, 16.29], [-3.55, 2.05, 18.09], [-1.77, 1.02, 21.62], [-3.55, 2.05, 23.41], [-1.77, 1.02, 25.21], [-3.54, 2.04, 28.69], [-1.76, 1.04, 30.49], [-3.53, 2.05, 32.29], [-3.55, 4.09, 7.44], [-5.33, 5.12, 9.23], [-3.55, 4.09, 11.02], [-5.32, 5.12, 14.5], [-3.55, 4.09, 16.29], [-5.32, 5.12, 18.09], [-3.55, 4.09, 21.62], [-5.32, 5.12, 23.41], [-3.55, 4.09, 25.21], [-5.31, 5.12, 28.69], [-3.55, 4.08, 30.48], [-5.31, 5.11, 32.27], [-7.1, 4.09, 7.44], [-7.1, -4.09, 9.23], [-7.1, 4.09, 11.02], [-7.09, -4.09, 14.5], [-7.09, 4.09, 16.29], [-7.09, -4.09, 18.09], [-7.09, 4.09, 21.62], [-7.09, -4.09, 23.41], [-7.09, 4.09, 25.21], [-7.07, -4.09, 28.69], [-7.08, 4.1, 30.5], [-7.07, -4.09, 32.3], [-7.1, -2.05, 7.44], [-1.78, 5.12, 9.23], [-7.1, -2.05, 11.02], [-1.77, 5.12, 14.5], [-7.09, -2.05, 16.29], [-1.77, 5.12, 18.09], [-7.09, -2.05, 21.62], [-1.77, 5.12, 23.41], [-7.09, -2.05, 25.21], [-1.76, 5.11, 28.7], [-7.07, -2.05, 30.5], [-1.78, 5.11, 32.25], [-1.78, 7.17, 7.44], [-1.78, -1.02, 9.23], [-1.78, 7.16, 11.02], [-1.77, -1.02, 14.5], [-1.77, 7.17, 16.29], [-1.77, -1.02, 18.09], [-1.77, 7.17, 21.62], [-1.77, -1.02, 23.41], [-1.77, 7.17, 25.21], [-1.75, -1.02, 28.7], [-1.75, 7.17, 30.48], [-1.73, -1.0, 32.26], [-6.61, -4.92, 56.56], [-2.18, 0.68, 55.13], [-5.76, -2.49, 55.1], [-5.72, 4.8, 53.37], [-2.18, 7.85, 53.08], [-6.63, -4.99, 51.38], [-3.08, -1.92, 51.38], [-5.74, -2.43, 49.55], [-2.2, 0.64, 49.55], [-5.74, 4.73, 47.72], [-2.2, 7.8, 47.72], [-3.08, -1.92, 45.89], [-3.97, 2.68, 45.89], [-5.74, -2.43, 44.05], [-2.2, 0.64, 44.05], [-4.86, 0.12, 42.22], [-5.74, 4.73, 42.22], [-3.06, -1.87, 40.44], [-3.99, 2.65, 40.4], [-2.2, 0.63, 38.65], [-5.78, -2.51, 38.4], [-4.81, 0.13, 36.77], [-5.77, 4.69, 36.74], [-3.17, -2.02, 35.28], [-3.95, 2.76, 56.56], [-6.61, 2.22, 55.13], [-3.1, 5.19, 55.1], [-1.29, 3.27, 53.37], [-4.84, 0.18, 53.08], [-3.97, 2.68, 51.38], [-7.51, -0.39, 51.38], [-3.08, 5.24, 49.55], [-6.63, 2.17, 49.55], [-1.31, 3.2, 47.72], [-4.86, 0.12, 47.72], [-7.51, -0.39, 45.89], [-6.63, -4.99, 45.89], [-3.08, 5.24, 44.05], [-6.63, 2.17, 44.05], [-2.2, 7.8, 42.22], [-1.31, 3.2, 42.22], [-7.51, -0.36, 40.45], [-6.62, -5.02, 40.42], [-6.64, 2.16, 38.65], [-3.11, 5.16, 38.38], [-2.25, 7.79, 36.69], [-1.3, 3.24, 36.66], [-7.48, -0.38, 35.3]], "relaxed_positions_A": [[-3.55, -2.05, 7.44], [-5.33, -1.02, 9.23], [-3.55, -2.05, 11.02], [-5.32, -1.02, 14.5], [-3.55, -2.05, 16.29], [-5.32, -1.02, 18.09], [-3.55, -2.05, 21.62], [-5.32, -1.02, 23.41], [-3.55, -2.05, 25.21], [-5.31, -1.03, 28.72], [-3.53, -2.06, 30.5], [-5.3, -1.04, 32.31], [-5.32, 1.02, 7.44], [-7.1, 2.05, 9.23], [-5.32, 1.02, 11.02], [-7.09, 2.05, 14.5], [-5.32, 1.02, 16.29], [-7.09, 2.05, 18.09], [-5.32, 1.02, 21.62], [-7.09, 2.05, 23.41], [-5.32, 1.02, 25.21], [-7.07, 2.04, 28.72], [-5.3, 1.02, 30.52], [-7.08, 2.05, 32.32], [-1.78, 1.02, 7.44], [-3.55, 2.05, 9.23], [-1.78, 1.02, 11.02], [-3.55, 2.05, 14.5], [-1.77, 1.02, 16.29], [-3.55, 2.05, 18.09], [-1.77, 1.02, 21.62], [-3.55, 2.05, 23.41], [-1.77, 1.02, 25.21], [-3.54, 2.03, 28.71], [-1.77, 1.04, 30.51], [-3.54, 2.04, 32.32], [-3.55, 4.09, 7.44], [-5.33, 5.12, 9.23], [-3.55, 4.09, 11.02], [-5.32, 5.12, 14.5], [-3.55, 4.09, 16.29], [-5.32, 5.12, 18.09], [-3.55, 4.09, 21.62], [-5.32, 5.12, 23.41], [-3.55, 4.09, 25.21], [-5.32, 5.11, 28.71], [-3.56, 4.07, 30.5], [-5.31, 5.11, 32.3], [-7.1, 4.09, 7.44], [-7.1, -4.09, 9.23], [-7.1, 4.09, 11.02], [-7.09, -4.09, 14.5], [-7.09, 4.09, 16.29], [-7.09, -4.09, 18.09], [-7.09, 4.09, 21.62], [-7.09, -4.09, 23.41], [-7.09, 4.09, 25.21], [-7.08, -4.1, 28.71], [-7.1, 4.09, 30.51], [-7.08, -4.1, 32.32], [-7.1, -2.05, 7.44], [-1.78, 5.12, 9.23], [-7.1, -2.05, 11.02], [-1.77, 5.12, 14.5], [-7.09, -2.05, 16.29], [-1.77, 5.12, 18.09], [-7.09, -2.05, 21.62], [-1.77, 5.12, 23.41], [-7.09, -2.05, 25.21], [-1.77, 5.1, 28.72], [-7.08, -2.06, 30.52], [-1.79, 5.1, 32.27], [-1.78, 7.17, 7.44], [-1.78, -1.02, 9.23], [-1.78, 7.16, 11.02], [-1.77, -1.02, 14.5], [-1.77, 7.17, 16.29], [-1.77, -1.02, 18.09], [-1.77, 7.17, 21.62], [-1.77, -1.02, 23.41], [-1.77, 7.17, 25.21], [-1.76, -1.02, 28.72], [-1.75, 7.16, 30.51], [-1.75, -1.01, 32.28], [-6.6, -4.91, 56.52], [-2.18, 0.69, 55.08], [-5.76, -2.48, 55.05], [-5.71, 4.81, 53.33], [-2.17, 7.86, 53.03], [-6.62, -4.99, 51.33], [-3.08, -1.91, 51.33], [-5.74, -2.43, 49.5], [-2.19, 0.64, 49.5], [-5.74, 4.74, 47.67], [-2.19, 7.81, 47.67], [-3.08, -1.91, 45.84], [-3.96, 2.69, 45.84], [-5.74, -2.43, 44.01], [-2.19, 0.64, 44.01], [-4.85, 0.13, 42.18], [-5.74, 4.74, 42.18], [-3.05, -1.87, 40.37], [-3.97, 2.67, 40.33], [-2.19, 0.62, 38.66], [-5.77, -2.5, 38.39], [-4.79, 0.17, 36.7], [-5.77, 4.7, 36.7], [-3.17, -2.03, 35.32], [-3.94, 2.77, 56.52], [-6.61, 2.23, 55.08], [-3.1, 5.19, 55.05], [-1.28, 3.27, 53.33], [-4.83, 0.18, 53.03], [-3.96, 2.69, 51.33], [-7.51, -0.38, 51.33], [-3.08, 5.25, 49.5], [-6.62, 2.18, 49.5], [-1.3, 3.2, 47.67], [-4.85, 0.13, 47.67], [-7.51, -0.38, 45.84], [-6.62, -4.99, 45.84], [-3.08, 5.25, 44.01], [-6.62, 2.18, 44.01], [-2.19, 7.81, 42.18], [-1.3, 3.2, 42.18], [-7.51, -0.35, 40.37], [-6.62, -5.0, 40.35], [-6.64, 2.16, 38.67], [-3.1, 5.17, 38.36], [-2.23, 7.82, 36.61], [-1.29, 3.24, 36.61], [-7.47, -0.39, 35.32]], "largest_force_eV_per_A": 0.017}, "notes_on_the_results": {"warnings": ["PbTe's bare levels, and so the dipole, are those of its partly filled plane, and may be far from a real surface's. So may the line-up, where the crystals hardly bond.", "Spin–orbit coupling may close or invert PbTe's gap, so its edges may be out by a few tenths of an eV.", "The comparison with measurements had no search of the whole zone, and took every spin–orbit shift from r²SCAN, so it doesn't test how the edges of PbTe are found here."]}, "run_times": ["structure search with the learned potential PET-MAD and D3 (132 atoms): 140 s on 16 vCPUs (Intel Xeon).", "r²SCAN+rVV10 potentials and edges of a bulk crystal in our DFT code, 2 runs (2 to 6 atoms): 4 to 8 s each on 16 vCPUs (AMD EPYC, Intel Xeon).", "HSE06 band edges of a bulk crystal in our DFT code, 2 runs (2 to 6 atoms): 7 to 31 s each on 16 vCPUs (AMD EPYC, Intel Xeon).", "r²SCAN+rVV10 relaxation of a slab in our DFT code, 3 runs (48 to 132 atoms): 38 to 895 s each on 16 vCPUs (AMD EPYC, Intel Xeon).", "r²SCAN+rVV10 single point of a slab in our DFT code (132 atoms): 335 s on 60 vCPUs (Intel Xeon).", "r²SCAN+rVV10 single point of a slab in our DFT code, 2 runs (48 to 84 atoms): 114 to 271 s each on 16 vCPUs (Intel Xeon).", "HSE06 band edges of MoTe₂, at listed points and over the zone, in our DFT code (6 atoms): 16 s on 16 vCPUs (AMD EPYC).", "HSE06 band edges of PbTe, at listed points and over the zone, in our DFT code (2 atoms): 8 s on 16 vCPUs (AMD EPYC).", "HSE06 band edges of PbTe over the zone, without and with spin–orbit coupling, each started from r²SCAN, in our DFT code (2 atoms): 23 s on 16 vCPUs (Intel Xeon)."]}